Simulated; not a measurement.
{"formula": "SrCaZnAs2", "space_group": "Cmc2_1", "property": "Seebeck coefficient against doping and temperature", "of": {"carriers": "electrons"}, "method": {"name": "Boltzmann equation at a constant relaxation time, on HSE06's bands with spin–orbit coupling, as our own script fitted them to its levels and r²SCAN's", "program": "The DFT code and BoltzTraP2 26.3.1", "known_error": "In our tests on 16 doped crystals with gaps under 1 eV in r²SCAN, it missed 66 measured coefficients by 20 μV/K in the median, and nine in ten by under 70. Our checks add no k-points between the lines that a note describes, so a value can occasionally be off by several times what they show, above all where many bands cross near an edge, as in a supercell."}, "notes": ["Each mass is that of one parabolic band with as many electrons and the same conductivity or Seebeck coefficient.", "The values without an axis are for grains of all orientations side by side.", "While one sign of carrier conducts, the coefficient depends on how the relaxation time changes with energy, and not on its length. The second set of values has scattering in proportion to the density of states, which in doped crystals missed measurements by more, nearly always falling short, and sometimes had the wrong sign.", "Doping only moves the Fermi level in the static crystal's bands, which is crude at 10²¹ per cm³. Phonon drag and polarons are left out, and whether the crystal can be so doped or so heated isn't calculated."], "caution": "Some of these results are doubtful; see the notes after them.", "structure": {"cell": {"a": 4.261, "b": 16.57, "c": 6.993}, "sites": [["Sr", "4a", 0, 0.2024, 0], ["Ca", "4a", 0, 0.025, 0.3083], ["Zn", "4a", 0, 0.408, 0.1511], ["As", "4a", 0, 0.1641, 0.5573], ["As", "4a", 0, 0.44, 0.5195]], "relaxed_in": "r²SCAN+rVV10", "starting_structure": "a guess, made by putting other elements into another crystal's structure, and relaxing or resizing it with learned potentials"}, "values": {"net_doping_per_cm3": [1e+18, 1e+19, 1e+20, 1e+21], "seebeck_coefficient_microvolt_per_K": {"300 K": [-388, -199, -69, null], "600 K": [-485, -291, -124, null], "900 K": [-544, -348, -168, null]}, "seebeck_coefficient_with_scattering_by_density_of_states_microvolt_per_K": {"300 K": [-338, -154, -30, null], "600 K": [-425, -232, -74, null], "900 K": [-479, -283, -108, null]}, "seebeck_coefficient_by_axis_microvolt_per_K": {"a": {"300 K": [-387, -199, -68, null], "600 K": [-484, -290, -124, null], "900 K": [-544, -348, -168, null]}, "b": {"300 K": [-384, -195, -50, null], "600 K": [-466, -270, -91, null], "900 K": [-514, -318, -137, null]}, "c": {"300 K": [-392, -204, -85, null], "600 K": [-501, -307, -139, null], "900 K": [-559, -364, -179, null]}}, "conductivity_over_relaxation_time_1e18_per_ohm_m_s": {"300 K": [0.091, 0.9, 8.3, null], "600 K": [0.086, 0.85, 7.9, null], "900 K": [0.08, 0.79, 7.5, null]}, "conductivity_over_relaxation_time_by_axis_1e18_per_ohm_m_s": {"a": {"300 K": [0.2, 2.0, 18, null], "600 K": [0.19, 1.9, 17, null], "900 K": [0.18, 1.7, 16, null]}, "b": {"300 K": [0.029, 0.28, 2.3, null], "600 K": [0.025, 0.25, 2.0, null], "900 K": [0.021, 0.2, 1.7, null]}, "c": {"300 K": [0.042, 0.42, 4.5, null], "600 K": [0.043, 0.43, 4.5, null], "900 K": [0.043, 0.43, 4.4, null]}}, "undoped_seebeck_coefficient_microvolt_per_K": {"600 K": -269, "900 K": -214}, "undoped_seebeck_coefficient_with_scattering_by_density_of_states_microvolt_per_K": {"600 K": -437, "900 K": -374}, "undoped_seebeck_coefficient_by_axis_microvolt_per_K": {"a": {"600 K": -661, "900 K": -471}, "b": {"600 K": 176, "900 K": 178}, "c": {"600 K": 338, "900 K": 163}}, "undoped_conductivity_over_relaxation_time_1e18_per_ohm_m_s": {"600 K": 2.3e-05, "900 K": 0.0024}, "undoped_conductivity_over_relaxation_time_by_axis_1e18_per_ohm_m_s": {"a": {"600 K": 4e-05, "900 K": 0.0043}, "b": {"600 K": 9.2e-06, "900 K": 0.00092}, "c": {"600 K": 1.9e-05, "900 K": 0.0019}}, "undoped_carriers_of_each_sign_per_cm3": {"600 K": 160000000000000.0, "900 K": 1.9e+16}, "fermi_level_above_the_conduction_band_bottom_eV": {"300 K": [-0.05, 0.02, 0.16, null], "600 K": [-0.16, -0.03, 0.14, null], "900 K": [-0.29, -0.11, 0.11, null]}, "conductivity_mass_in_electron_masses": {"300 K": [0.31, 0.31, 0.34, null], "600 K": [0.33, 0.33, 0.35, null], "900 K": [0.35, 0.35, 0.38, null]}, "seebeck_mass_in_electron_masses": {"300 K": [0.44, 0.44, 0.51, null], "600 K": [0.47, 0.47, 0.51, null], "900 K": [0.49, 0.5, 0.52, null]}, "highest_power_factor_over_relaxation_time_1e10_W_per_m_K2_s": {"300 K": 4.1, "600 K": 12, "900 K": 22}, "doping_at_that_power_factor_per_cm3": {"300 K": 3e+19, "600 K": 9e+19, "900 K": 9e+20}, "seebeck_coefficient_at_that_power_factor_microvolt_per_K": {"300 K": -119, "600 K": -128, "900 K": -70}, "with_a_coefficient_of_at_least_100_microvolt_per_K": {"highest_power_factor_over_relaxation_time_1e10_W_per_m_K2_s": {"900 K": 22}, "doping_at_that_power_factor_per_cm3": {"900 K": 2e+20}, "seebeck_coefficient_at_that_power_factor_microvolt_per_K": {"900 K": -138}}, "gap_of_these_bands_eV": 1.24}, "ground_state": {"method": "r²SCAN+rVV10", "program": "dft", "energy_above_hull_meV_per_atom": 0, "magnetic_order": "none"}, "notes_on_the_results": {"notes": ["The bands are r²SCAN's, corrected by a fit to HSE06's own levels at 66 k-points. Near the edges the fit misses a point that is left out of it by about 4 meV, on average.", "The bands have a gap of 1.24 eV, against a gap of 0.98 eV in r²SCAN with spin–orbit coupling.", "Within 0.3 eV of their bottom, the conduction bands have minima at the zone-boundary point k = (0, 1, 0) (one valley) and at Γ (one valley, 0.14 eV higher). Here k is in the reciprocal axes of the conventional cell. Valleys with a barrier of under 15 meV between them count as one. Where two bands cross, the interpolation can make the crossing look like a valley.", "The sums count the calculated bands' states within 1.2 eV of the band edges, with BoltzTraP2's limit on the Fermi function's argument (fd._FD_XMAX) set to 60. For the second set, our script finds the mean squared velocity at each energy in bins of 0.005 meV, on up to eight randomly shifted k-meshes.", "BoltzTraP2 interpolated the bands from 366 k-points that symmetry leaves distinct, and misses further points near the edges by about 1 meV. The crystal's lattice planes lie up to 8.3 Å apart, so each k-point near a band edge was put on a line of 12 across the zone, at right angles to those planes. As a check, the sums were repeated with lines of half as many, and with a Fourier series that is smoother from one line to the next, each time with other random shifts. That changes the given tables of Seebeck coefficients and conductivities by 4% or less, with a coefficient's size taken as at least 86 μV/K and at most 500.", "The undoped values hang on the gap, and the coefficient above all on the assumption that electrons and holes have the same relaxation time. At 600 and 900 K they hold only for a perfect crystal, since a real one's defects can outnumber so few carriers. At 300 K so few carriers cross the gap that they aren't given.", "A null Seebeck coefficient at one doping is where the Fermi level would lie over 0.5 eV beyond the gap, which wasn't calculated.", "The highest power factor is sought among the dopings of 10¹⁷ to 10²¹ per cm³ that give the coefficient the carriers' own sign, and leave the Fermi level within 0.5 eV of the gap. At 900 K it is still rising at one of those limits. At 900 K its coefficient is under 100 μV/K in size, so the carriers' own conduction of heat would leave a poor thermoelectric.", "The remaining notes are on the crystal's structure and ground state.", "At its size, the gap in r²SCAN+rVV10 is typically 20 to 40% too narrow, by our tests, and can be under half the real one."]}, "run_times": {"this_property": ["r²SCAN single point, 2 runs (10 atoms): 14 s (48 k-points) and 22 s (162 k-points) on 4 vCPUs (AMD EPYC).", "r²SCAN single point with band energies, 2 runs (10 atoms, 48 k-points): 11 s (bands at 8 k-points) and 29 s (bands at 67 k-points) on 4 vCPUs (AMD EPYC).", "r²SCAN+SOC single point with band energies, 6 runs (10 atoms, 48 k-points): from 14 s (bands at 7 k-points) to 43 s (bands at 90 k-points) on 16 vCPUs (AMD EPYC), summing to 2.5 min.", "Gaussian-process model of a hybrid's correction to the bands, 5 runs: 1 to 2 s each on 4 vCPUs (AMD EPYC), summing to 8 s.", "HSE06+SOC single point with band energies, 5 runs (10 atoms, 36 k-points, light settings): from 94 s (bands at 9 k-points) to 1.7 min (bands at 12 k-points) on 32 vCPUs (AMD EPYC), summing to 8.3 min.", "r²SCAN+SOC single point with band energies, 2 runs (10 atoms, 48 k-points, bands at 87 k-points): 94 s to 1.7 min each on 16 vCPUs (Intel Xeon).", "BoltzTraP2, band interpolation and Boltzmann transport, 3 runs (10 atoms, 14 bands): from 16 s to 27 s (both of those: 366 irreducible k-points) on 4 vCPUs, summing to 67 s.", "BoltzTraP2, band interpolation and search for valleys (10 atoms, 14 bands, 198 irreducible k-points): 10 s on 4 vCPUs (Intel Xeon).", "Together these used 6.1 vCPU-hours."]}}